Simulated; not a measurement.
{"series": "Diffusion of Cu along the Σ7 (21-30)[0001] symmetric tilt boundary of metals", "what_changes": "the host", "about": "These values are gathered from the members' own records, and the series may have further members that aren't given here. A pair of members is compared in the methods that have both. The methods disagree on it if two put it in opposite orders, each by more than any stated margin, and it's otherwise too close to tell if one is within that margin. Signs are counted likewise. A percentage is null where the mean size is within the margin. Agreement between methods doesn't show that they're right.", "quantities": [{"quantity": "activation energy in the easiest direction, in eV", "methods_and_checks": [{"for": ["Co (hcp)"], "about": "Each activation energy counts from the lowest state in its own cell, so a boundary that binds the mover can have a higher one than the crystal and still carry more. H, B, C, N and O were made to travel only as interstitials. This sort missed its lab check, of activation energies in metals. Differences between guests in one metal were off by 0.41 eV, or 148% of their measured size. Differences between metals' self-diffusion were off by 0.50 eV, or 54% of their measured size. Most guests' measurements are of the triple product, which includes segregation, and were compared with the route's top over the guest in the perfect crystal. The median of three of our higher-energy boundaries stood for a polycrystal. Each was taken in its easiest direction, though a real polycrystal needs the harder ones too."}, {"for": ["Ru (hcp)"], "about": "r²SCAN forms and saddles in the DFT code, from a learned potential's search, with the other methods as single points on those structures, scaled to their own lattices. They're at 0 K, with one defect in a small periodic cell. Each activation energy counts from the lowest state in its own cell, so a boundary that binds the mover can have a higher one than the crystal and still carry more. H, B, C, N and O were made to travel only as interstitials. This sort missed its lab check, of activation energies in metals. Differences between guests in one metal were off by 0.41 eV, or 148% of their measured size. Differences between metals' self-diffusion were off by 0.50 eV, or 54% of their measured size. Most guests' measurements are of the triple product, which includes segregation, and were compared with the route's top over the guest in the perfect crystal. The median of three of our higher-energy boundaries stood for a polycrystal. Each was taken in its easiest direction, though a real polycrystal needs the harder ones too."}], "members": [{"member": "Co (hcp)"}, {"member": "Ru (hcp)", "note": "For Cu as an interstitial, or on a site beside an interstitial Ru atom, at the boundary: in this narrow cell it can travel through its periodic image, by a closed row of displaced atoms or by leaving a part of itself behind, which is no lone defect's route. Such forms, and the hops whose proposed paths do so, were set aside. ", "r²SCAN": 2.21, "PBEsol": 2.41, "RPBE": 2.09}]}, {"quantity": "segregation energy of the lowest state, in eV (negative where it's bound)", "methods_and_checks": [{"for": ["Co (hcp)"], "about": "Each activation energy counts from the lowest state in its own cell, so a boundary that binds the mover can have a higher one than the crystal and still carry more. H, B, C, N and O were made to travel only as interstitials. This sort missed its lab check, of activation energies in metals. Differences between guests in one metal were off by 0.41 eV, or 148% of their measured size. Differences between metals' self-diffusion were off by 0.50 eV, or 54% of their measured size. Most guests' measurements are of the triple product, which includes segregation, and were compared with the route's top over the guest in the perfect crystal. The median of three of our higher-energy boundaries stood for a polycrystal. Each was taken in its easiest direction, though a real polycrystal needs the harder ones too."}, {"for": ["Ru (hcp)"], "about": "r²SCAN forms and saddles in the DFT code, from a learned potential's search, with the other methods as single points on those structures, scaled to their own lattices. They're at 0 K, with one defect in a small periodic cell. Each activation energy counts from the lowest state in its own cell, so a boundary that binds the mover can have a higher one than the crystal and still carry more. H, B, C, N and O were made to travel only as interstitials. This sort missed its lab check, of activation energies in metals. Differences between guests in one metal were off by 0.41 eV, or 148% of their measured size. Differences between metals' self-diffusion were off by 0.50 eV, or 54% of their measured size. Most guests' measurements are of the triple product, which includes segregation, and were compared with the route's top over the guest in the perfect crystal. The median of three of our higher-energy boundaries stood for a polycrystal. Each was taken in its easiest direction, though a real polycrystal needs the harder ones too."}], "members": [{"member": "Co (hcp)"}, {"member": "Ru (hcp)", "note": "For Cu as an interstitial, or on a site beside an interstitial Ru atom, at the boundary: in this narrow cell it can travel through its periodic image, by a closed row of displaced atoms or by leaving a part of itself behind, which is no lone defect's route. Such forms, and the hops whose proposed paths do so, were set aside. "}]}, {"quantity": "activation energy in the easiest direction less the perfect crystal's, in eV", "methods_and_checks": [{"for": ["Co (hcp)"], "about": "Each activation energy counts from the lowest state in its own cell, so a boundary that binds the mover can have a higher one than the crystal and still carry more. H, B, C, N and O were made to travel only as interstitials. This sort missed its lab check, of activation energies in metals. Differences between guests in one metal were off by 0.41 eV, or 148% of their measured size. Differences between metals' self-diffusion were off by 0.50 eV, or 54% of their measured size. Most guests' measurements are of the triple product, which includes segregation, and were compared with the route's top over the guest in the perfect crystal. The median of three of our higher-energy boundaries stood for a polycrystal. Each was taken in its easiest direction, though a real polycrystal needs the harder ones too."}, {"for": ["Ru (hcp)"], "about": "r²SCAN forms and saddles in the DFT code, from a learned potential's search, with the other methods as single points on those structures, scaled to their own lattices. They're at 0 K, with one defect in a small periodic cell. Each activation energy counts from the lowest state in its own cell, so a boundary that binds the mover can have a higher one than the crystal and still carry more. H, B, C, N and O were made to travel only as interstitials. This sort missed its lab check, of activation energies in metals. Differences between guests in one metal were off by 0.41 eV, or 148% of their measured size. Differences between metals' self-diffusion were off by 0.50 eV, or 54% of their measured size. Most guests' measurements are of the triple product, which includes segregation, and were compared with the route's top over the guest in the perfect crystal. The median of three of our higher-energy boundaries stood for a polycrystal. Each was taken in its easiest direction, though a real polycrystal needs the harder ones too."}], "members": [{"member": "Co (hcp)"}, {"member": "Ru (hcp)", "note": "For Cu as an interstitial, or on a site beside an interstitial Ru atom, at the boundary: in this narrow cell it can travel through its periodic image, by a closed row of displaced atoms or by leaving a part of itself behind, which is no lone defect's route. Such forms, and the hops whose proposed paths do so, were set aside. ", "r²SCAN": -2.53, "PBEsol": -2.6, "RPBE": -2.35}]}, {"quantity": "activation energy of that mover's dilute flux in the easiest direction less the perfect crystal's, in eV (with the segregation energy counted)", "methods_and_checks": [{"for": ["Co (hcp)"], "about": "Each activation energy counts from the lowest state in its own cell, so a boundary that binds the mover can have a higher one than the crystal and still carry more. H, B, C, N and O were made to travel only as interstitials. This sort missed its lab check, of activation energies in metals. Differences between guests in one metal were off by 0.41 eV, or 148% of their measured size. Differences between metals' self-diffusion were off by 0.50 eV, or 54% of their measured size. Most guests' measurements are of the triple product, which includes segregation, and were compared with the route's top over the guest in the perfect crystal. The median of three of our higher-energy boundaries stood for a polycrystal. Each was taken in its easiest direction, though a real polycrystal needs the harder ones too."}, {"for": ["Ru (hcp)"], "about": "r²SCAN forms and saddles in the DFT code, from a learned potential's search, with the other methods as single points on those structures, scaled to their own lattices. They're at 0 K, with one defect in a small periodic cell. Each activation energy counts from the lowest state in its own cell, so a boundary that binds the mover can have a higher one than the crystal and still carry more. H, B, C, N and O were made to travel only as interstitials. This sort missed its lab check, of activation energies in metals. Differences between guests in one metal were off by 0.41 eV, or 148% of their measured size. Differences between metals' self-diffusion were off by 0.50 eV, or 54% of their measured size. Most guests' measurements are of the triple product, which includes segregation, and were compared with the route's top over the guest in the perfect crystal. The median of three of our higher-energy boundaries stood for a polycrystal. Each was taken in its easiest direction, though a real polycrystal needs the harder ones too."}], "members": [{"member": "Co (hcp)"}, {"member": "Ru (hcp)", "note": "For Cu as an interstitial, or on a site beside an interstitial Ru atom, at the boundary: in this narrow cell it can travel through its periodic image, by a closed row of displaced atoms or by leaving a part of itself behind, which is no lone defect's route. Such forms, and the hops whose proposed paths do so, were set aside. ", "r²SCAN": -3.21, "PBEsol": -3.36, "RPBE": -2.96}]}]}